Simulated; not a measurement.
{"series": "Single impacts of Xe on fluorinated monoclinic HfO₂(-111), with 18.3 F per nm², along the normal, aimed at point 1 of an evenly scattered sequence", "what_changes": "the impact's energy", "about": "These values are gathered from the members' own records, and the series may have further members that aren't given here. A pair of members is compared in the methods that have both. The methods disagree on it if two put it in opposite orders, each by more than any stated margin, and it's otherwise too close to tell if one is within that margin. Signs are counted likewise. A percentage is null where the mean size is within the margin. Agreement between methods doesn't show that they're right.", "quantities": [{"quantity": "the share of its energy that the projectile takes away, in %", "methods_and_checks": ["Each value is from one trajectory of a neutral atom into a slab at rest, by Born–Oppenheimer dynamics in VASP in the functional that is named. It hasn't been checked against measurements. The periodic cells are small, which can change what leaves and the damage. Such cells were tested against much larger ones with Ar, on a learned potential. Where either cell lost an atom off its top, both lost as many in about 70%. The counts of broken bonds differed by 28% of their mean. Bonds are judged by distance."], "members": [{"member": "25 eV", "note": "In r²SCAN: The Xe is reflected, and keeps 4.04 eV (16.2% of its energy). Nothing else leaves within 369 fs. Once relaxed, the slab's remaining atoms are within 0.3 Å of their places, and no bond between them is broken or new. Its own record lists a doubt.", "r²SCAN": 16.2}, {"member": "50 eV", "note": "In r²SCAN: The Xe is reflected, and keeps 3.15 eV (6.3% of its energy). Nothing else leaves within 472 fs. Once relaxed, atoms of the slab that have moved by over 1 Å: 3 Hf, 4 O and 8 F (the deepest began 1.7 Å beneath the host's top), of which 1 took a like atom's place. The furthest move is 2.56 Å. Bonds between its remaining atoms that are broken: 8 Hf–F and 7 Hf–O. New ones: 5 Hf–O and 2 Hf–F (2.10 to 2.67 Å).", "r²SCAN": 6.3}]}, {"quantity": "the projectile's greatest depth beneath the host's highest atom, in Å", "methods_and_checks": ["Each value is from one trajectory of a neutral atom into a slab at rest, by Born–Oppenheimer dynamics in VASP in the functional that is named. It hasn't been checked against measurements."], "members": [{"member": "25 eV", "note": "Its own record lists a doubt.", "r²SCAN": -0.68}, {"member": "50 eV", "r²SCAN": 0.1}]}, {"quantity": "the greatest kinetic energy of any of the slab's atoms, in eV", "methods_and_checks": ["Each value is from one trajectory of a neutral atom into a slab at rest, by Born–Oppenheimer dynamics in VASP in the functional that is named. It hasn't been checked against measurements."], "members": [{"member": "25 eV", "note": "Its own record lists a doubt.", "r²SCAN": 3.75}, {"member": "50 eV", "r²SCAN": 9.34}]}, {"quantity": "the potential energy at the step with the greatest force on the projectile, in eV", "methods_and_checks": ["Single points in VASP on structures from one r²SCAN trajectory for each member, counted from the slab at rest and the projectile far away. All the methods share those structures, and what an impact leaves is partly chance, so their agreement doesn't make a jump between members a trend. No such energy has been checked against a measurement."], "members": [{"member": "25 eV", "note": "Its own record lists a doubt.", "r²SCAN": 11.93, "r²SCAN+rVV10": 11.53, "PBEsol": 10.93, "RPBE": 12.9}, {"member": "50 eV", "r²SCAN": 20.41, "r²SCAN+rVV10": 19.99, "PBEsol": 18.96, "RPBE": 21.44}], "agreement": {"margin": 0.2, "all methods": {"on_each_member's_sign": {"agree": 2, "disagree": 0}, "on_each_pair's_order": {"agree": 1, "disagree": 0}}, "r²SCAN+rVV10 against r²SCAN": {"on_each_member's_sign": {"agree": 2, "disagree": 0}, "on_each_pair's_order": {"agree": 1, "disagree": 0}, "mean_difference": -0.41, "mean_absolute_difference_as_percent_of_the_mean_size": 2.5, "mean_absolute_difference_in_changes_between_members_as_percent_of_their_mean_size": 0.2}, "PBEsol against r²SCAN": {"on_each_member's_sign": {"agree": 2, "disagree": 0}, "on_each_pair's_order": {"agree": 1, "disagree": 0}, "mean_difference": -1.22, "mean_absolute_difference_as_percent_of_the_mean_size": 7.6, "mean_absolute_difference_in_changes_between_members_as_percent_of_their_mean_size": 5.3}, "RPBE against r²SCAN": {"on_each_member's_sign": {"agree": 2, "disagree": 0}, "on_each_pair's_order": {"agree": 1, "disagree": 0}, "mean_difference": 1.0, "mean_absolute_difference_as_percent_of_the_mean_size": 6.2, "mean_absolute_difference_in_changes_between_members_as_percent_of_their_mean_size": 0.7}}}, {"quantity": "the lasting energy of the relaxed slab and of all that left it, in eV", "methods_and_checks": ["Single points in VASP on structures from one r²SCAN trajectory for each member, counted from the slab at rest and the projectile far away. All the methods share those structures, and what an impact leaves is partly chance, so their agreement doesn't make a jump between members a trend. No such energy has been checked against a measurement. The periodic cells are small, which can change what leaves and the damage. Such cells were tested against much larger ones with Ar, on a learned potential. Where either cell lost an atom off its top, both lost as many in about 70%. The counts of broken bonds differed by 28% of their mean. Bonds are judged by distance."], "members": [{"member": "25 eV", "note": "Its own record lists a doubt.", "r²SCAN": 0.0, "r²SCAN+rVV10": 0.03, "PBEsol": 0.01, "RPBE": -0.17}, {"member": "50 eV", "r²SCAN": 3.53, "r²SCAN+rVV10": 3.91, "PBEsol": 3.27, "RPBE": 1.75}], "agreement": {"margin": 0.3, "all methods": {"on_each_member's_sign": {"agree": 1, "disagree": 0, "too_close_to_tell": 1}, "on_each_pair's_order": {"agree": 1, "disagree": 0}}, "r²SCAN+rVV10 against r²SCAN": {"on_each_member's_sign": {"agree": 1, "disagree": 0, "too_close_to_tell": 1}, "on_each_pair's_order": {"agree": 1, "disagree": 0}, "mean_difference": 0.205, "mean_absolute_difference_as_percent_of_the_mean_size": 11.6, "mean_absolute_difference_in_changes_between_members_as_percent_of_their_mean_size": 9.9}, "PBEsol against r²SCAN": {"on_each_member's_sign": {"agree": 1, "disagree": 0, "too_close_to_tell": 1}, "on_each_pair's_order": {"agree": 1, "disagree": 0}, "mean_difference": -0.125, "mean_absolute_difference_as_percent_of_the_mean_size": 7.6, "mean_absolute_difference_in_changes_between_members_as_percent_of_their_mean_size": 7.6}, "RPBE against r²SCAN": {"on_each_member's_sign": {"agree": 1, "disagree": 0, "too_close_to_tell": 1}, "on_each_pair's_order": {"agree": 1, "disagree": 0}, "mean_difference": -0.975, "mean_absolute_difference_as_percent_of_the_mean_size": 55.2, "mean_absolute_difference_in_changes_between_members_as_percent_of_their_mean_size": 45.6}}}]}